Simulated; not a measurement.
{"formula": "NaCm(SO4)2", "space_group": "P-1", "property": "magnetic ground state among collinear orders", "method": {"name": "r²SCAN", "program": "dft", "known_error": "On compounds of Ce, Yb and the actinides in our tests, it told rightly whether a magnet has a net moment or is an antiferromagnet in 29 of 41, and gave moments to 30 of 43 that have no magnetic order."}, "notes": ["The moments are spins alone, and a site's is that within a sphere whose radius is about 0.4 of its atom's shortest bond.", "The values with spin–orbit coupling rest on a further run, with no atom moved and the spins started along c. All the others leave it out.", "Nearly all the compounds of Cm from which the hull is built are copies of like elements' compounds, so a missing competing phase is likelier than usual.", "The gap in r²SCAN is typically 20 to 30% too narrow, by our tests.", "With spin–orbit coupling a gap in r²SCAN is usually too narrow, so it needn't be nearer the real one than the gap without."], "caution": "Some of these results are doubtful; see the notes after them.", "values": {"magnetic_order": "antiferromagnetic", "kind_of_order_is_decided_in_this_method": false, "net_moment_μB_per_formula_unit": 0.0, "site_moments_μB": {"Cm": [6.48, -6.48]}, "with_spin_orbit": {"sizes_of_spin_moments_μB": {"Cm": 6.31}}, "without_it_on_the_same_k_points": {"sizes_of_spin_moments_μB": {"Cm": 6.48}}, "list_of_orders": [{"order": "spins opposed in all of the Cm–Cm pairs at 4.18 Å, all at 5.48 Å, none at 5.56 Å and none at 5.58 Å", "energy_meV_per_magnetic_atom": -0.4}, {"order": "spins opposed in all of the Cm–Cm pairs at 4.18 Å, all at 5.48 Å, none at 5.56 Å and all at 5.58 Å", "energy_meV_per_magnetic_atom": -0.4}, {"order": "the ground state's order (spins opposed in all of the Cm–Cm pairs at 4.18 Å, all at 5.48 Å, all at 5.56 Å and all at 5.58 Å)", "energy_meV_per_magnetic_atom": -0.4}, {"order": "spins opposed in all of the Cm–Cm pairs at 4.18 Å, all at 5.48 Å, all at 5.56 Å and none at 5.58 Å", "energy_meV_per_magnetic_atom": -0.4}, {"order": "parallel spins", "energy_meV_per_magnetic_atom": 0}]}, "structure": {"cell": {"a": 6.307, "b": 6.922, "c": 7.102, "alpha": 99.13, "beta": 96.22, "gamma": 90.67}, "sites": [["Na", "2i", 0.0598, 0.1929, 0.2864], ["Cm", "2i", 0.3615, 0.6949, 0.2045], ["S", "2i", 0.1321, 0.3171, 0.7855], ["S", "2i", 0.4362, 0.7868, 0.7141], ["O", "2i", 0.0017, 0.16, 0.8413], ["O", "2i", 0.0178, 0.5267, 0.2489], ["O", "2i", 0.2465, 0.2445, 0.6199], ["O", "2i", 0.2863, 0.7917, 0.5392], ["O", "2i", 0.303, 0.3925, 0.9443], ["O", "2i", 0.3108, 0.7941, 0.8789], ["O", "2i", 0.4106, 0.0442, 0.2538], ["O", "2i", 0.4394, 0.3923, 0.3125]], "relaxed_in": "r²SCAN", "starting_structure": "a guess, made by putting other elements into another crystal's structure, with its cell estimated from like compounds, by learned potentials and a fit to DFT's volumes"}, "ground_state": {"method": "r²SCAN", "program": "dft", "energy_above_hull_meV_per_atom": 0}, "notes_on_the_results": {"notes": ["By their coarse meshes of k-points, the list's energies can be several meV off.", "The lowest orders that were compared lie within 1 meV per magnetic atom of each other, so in this method the crystal would order only below about 10 K, if at all, unless other pairs of spins couple more strongly.", "The magnetic order is undecided, since the lowest states are too close to rank with confidence. One of them has a net moment of 7.0 μB per formula unit, and the values are for another. Spins are opposed in all of the Cm–Cm pairs at 4.18 Å and in all at 5.48 Å. The spins form alternating (001) layers, 2.9 to 4.1 Å apart.", "This is the lowest state found from 16 collinear starts. The list's distances and energies, per Cm, are from rougher runs with fewer k-points, on the structure relaxed from parallel spins. With the full k-points, and relaxed only where that promised a gain, this state lies 0.4 meV per Cm below parallel spins. Relaxing this order promised next to no gain, so its structure is the one to which the parallel start relaxed. The gap depends on the order: in r²SCAN and on the same k-points, another state, with a net moment of 7.0 μB per formula unit, has a gap that is 0.17 eV narrower. The list leaves out further states, from −0.4 up."]}}